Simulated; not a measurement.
{"material": "Pm-3m CsBr(110) on P6₃cm GdInO₃(10-10)", "family": "junctions of semiconductors and insulators", "design": {"substrate": "GdInO3", "film": "CsBr", "fit": 1}, "method": "One abrupt interface between two stoichiometric slabs in vacuum, at 0 K, with the film strained to the substrate. Indices are on the axes of each space group's standard setting. Each crystal was relaxed beforehand in r²SCAN+rVV10 in VASP. The learned potential PET-MAD ranked its faces and endings, and with D3 chose the arrangement, and but for magnetic metals and some other magnets set the film's thinning and inner displacements and each slab's far face, which DFT holds as they are. r²SCAN+rVV10 in our DFT code (PAW, 480 eV, dipole correction) relaxed up to 6 Å on each side of the interface, and the same atoms of each slab alone, for up to three pairs of endings. The values are those of the pair with the highest work of separation less the cost of its two cuts, which is the potential's less what the bare slabs gain in DFT. Band edges are those of the unstrained bulk crystals in HSE06, plus any spin–orbit shift from r²SCAN in VASP, lined up by the atoms' potentials in each slab's middle, and followed to the interface along any field there.", "check_against_measurements": {"summary": "The valence offsets were compared with published measurements on 103 pairs, whatever face was measured, and the conduction offsets on 40, many of them derived from measured gaps. They were 0.91 and 0.93 eV off (root mean square). Half of the valence offsets were within 0.38 eV, but 19 missed by over 1 eV, and the worst by 3.9 eV. Sorted afterwards, those with a face that is said to be made neutral by a partly filled plane, or with a warning of a field, did no better than predicting no change, and those with a gap of over 6 eV were about 1.2 eV off. The work and the dipole are unchecked. About a fifth of the library was added after this comparison: most of its magnets, ordered alloys and semimetals, every crystal of over 24 atoms, and those with Pr, Nd or a noble gas.", "properties": {"valence offset": {"bar": "missed, with a mean error in a change of 0.92 eV, against a bar of 0.35 and 1.76 for predicting no change", "least_change_taken_as_resolved": "0.95 eV"}, "conduction offset": {"bar": "missed, with a mean error in a change of 0.70 eV, against a bar of 0.35 and 1.42 for predicting no change", "least_change_taken_as_resolved": "0.95 eV"}}}, "known_limit": "Where our DFT code holds a lanthanide's 4f shell in the core, it uses pslibrary's PAW files with an added f projector. That projector was set by agreement with VASP, so a repeat in VASP isn't wholly independent.", "warnings": ["The 4f electrons of Gd are held in the core, as for a trivalent atom, by pslibrary's PAW files with an added f projector that was set by agreement with VASP.", "Only those faces of GdInO₃ that have small cells were tried, so it may have one of lower energy.", "Nothing tests how far the two crystals would react in time, or whether this interface could be grown. Other faces, endings or oxygen contents can give very different values."], "substrate": {"formula": "GdInO3", "space_group": "P6_3cm", "lattice_lengths_A": [6.323, 6.323, 12.297], "face": "(10-10)", "cells_in_the_ending": 1, "outer_planes_before_relaxing": "Gd₂In₂O₄, O₂ at 0.3 Å, Gd₂In₂O₄ at 1.9 Å, O₂ at 2.1 Å", "on_the_relaxed_bare_face": "each element's outermost atom lies at a depth of 0.0 Å for O, 0.2 Å for In and 0.3 Å for Gd", "hse06_gap_eV": 3.54, "r2scan_rvv10_gap_without_spin_orbit_coupling_eV": 2.57, "spin_orbit_coupling_included": true, "bare_ionisation_energy_eV": 6.37, "bare_electron_affinity_eV": 2.83}, "film": {"formula": "CsBr", "space_group": "Pm-3m", "lattice_lengths_A": [4.271, 4.271, 4.271], "face": "(110)", "cells_in_the_ending": 1, "outer_planes_before_relaxing": "CsBr, CsBr at 3.0 Å", "on_the_relaxed_bare_face": "each element's outermost atom lies at a depth of 0.0 Å for Br and 0.0 Å for Cs", "note": "The lattice lengths are the unstrained crystal's, and the bare levels the strained film's.", "hse06_gap_eV": 5.57, "r2scan_rvv10_gap_without_spin_orbit_coupling_eV": 5.26, "spin_orbit_coupling_included": true, "bare_ionisation_energy_eV": 6.07, "bare_electron_affinity_eV": 0.5}, "fit": "3 cells of CsBr(110) on 1 of GdInO₃(10-10), with [1-10] along [1-210], in 77.8 Å² and 156 atoms; the film is strained by +4.7% and −4.0% in the plane and +0.0% along its normal", "values": {"valence_offset_eV": -0.04, "conduction_offset_eV": 1.98, "work_of_separation_J_per_m2": 0.6, "shortest_distance_across_A": 2.9, "interface_dipole_eV": -0.35, "alignment": "between types I and II, as the two valence edges are nearly level"}, "standard_errors": {"work_of_separation_J_per_m2": 0.01, "valence_offset_eV": 0.01, "conduction_offset_eV": 0.01, "shortest_distance_across_A": 0.05}, "definitions": {"valence_offset_eV": "The film's valence edge less the substrate's.", "conduction_offset_eV": "The film's conduction edge less the substrate's.", "work_of_separation_J_per_m2": "The energy to part the interface into two relaxed slabs, with the film still strained.", "shortest_distance_across_A": "The shortest distance between an atom of the substrate and one of the film.", "interface_dipole_eV": "How far joining raises the film's levels against the substrate's, from where a common vacuum level puts them.", "standard_errors": "Rough allowances for tied endings, a field in a slab, charge in r²SCAN's bands or a semimetal's gap on the k-mesh. They aren't statistical, and leave out the method's own error."}, "search": ["the learned potential PET-MAD, with D3's dispersion, relaxed 30 placings of 3 pairs of endings, and has a work of separation of 0.60 J/m² for this one", "GdInO₃ ends, before relaxing and in one cell of its face, in Gd₂In₂O₄, O₂ at 0.3 Å, Gd₂In₂O₄ at 1.9 Å, O₂ at 2.1 Å", "CsBr ends, before relaxing and in one cell of its face, in CsBr, CsBr at 3.0 Å", "the potential has no spin, and was given Y in place of Gd"], "other_endings": ["in the same DFT with GdInO₃ ending in Gd₂In₂O₆, Gd₂In₂O₄ at 1.8 Å, O₂ at 2.0 Å, which ranks 0.01 J/m² behind: valence offset −0.05 eV, conduction offset +1.98 eV, dipole −0.35 eV and work of separation 0.58 J/m², with a bare ionisation energy of 6.37 eV for GdInO₃ and Br–In nearest across (its joined cell's furthest atom, of Br, moved 0.43 Å)", "in the same DFT with GdInO₃ ending in Gd₂In₂O₄, O₂ at 0.3 Å, Gd₂In₂O₆ at 2.0 Å, which ranks 0.02 J/m² behind: valence offset −0.02 eV, conduction offset +2.00 eV, dipole −0.35 eV and work of separation 0.58 J/m², with a bare ionisation energy of 6.39 eV for GdInO₃ and Br–In nearest across (its joined cell's furthest atom, of Br, moved 0.42 Å)", "another pair of endings ties with the first, in this ranking or in the potential's alone, so its values could have come first"], "bonding": "shortest distance across 2.90 Å (Cs–O, the film's atom first); contacts within 1.17 times their covalent radii and 0.7 Å of both atoms' shortest: Cs–O 6.4 per nm² at 2.90–3.41 Å, Br–In 1.3 per nm² at 2.99 Å, Br–Gd 2.6 per nm² at 3.03–3.08 Å, Cs–In 1.3 per nm² at 3.37 Å", "structure": {"cell_A": [[6.323, 0.0, 0.0], [0.0, 12.297, 0.0], [0.0, 0.0, 51.2]], "symbols": "Gd Gd In In O O O O O O O O Gd Gd O O In In O O O O In In Gd Gd O O O O Gd Gd In In O O O O O O O O Gd Gd O O In In O O O O In In Gd Gd O O O O Gd Gd In In O O O O O O O O Gd Gd O O In In O O O O In In Gd Gd O O O O Gd Gd In In O O O O O O O O Gd Gd O O In In O O O O In In Gd Gd O O O O Cs Br Cs Br Cs Br Cs Br Cs Br Cs Br Cs Br Cs Br Cs Br Cs Br Cs Br Cs Br Cs Br Cs Br Cs Br Cs Br Cs Br Cs Br", "substrate_atoms": 120, "positions_from_the_learned_potential_A": [[6.29, 0.13, 6.94], [0.04, 6.28, 6.94], [4.5, 9.04, 6.85], [1.83, 2.89, 6.85], [0.22, 8.54, 6.69], [6.11, 2.39, 6.69], [4.56, 11.05, 6.68], [1.76, 4.9, 6.68], [4.18, 7.03, 6.83], [2.15, 0.88, 6.83], [0.98, 11.14, 8.38], [5.35, 4.99, 8.38], [3.15, 11.88, 8.45], [3.17, 5.74, 8.45], [3.19, 9.4, 8.53], [3.13, 3.25, 8.53], [1.13, 9.02, 8.49], [5.19, 2.87, 8.49], [1.17, 6.9, 8.73], [5.15, 0.75, 8.73], [2.02, 0.76, 10.17], [4.3, 6.91, 10.17], [2.09, 2.85, 10.34], [4.24, 9.0, 10.34], [6.32, 5.7, 10.37], [6.32, 11.85, 10.37], [6.3, 3.18, 10.29], [0.02, 9.33, 10.29], [2.18, 4.95, 10.48], [4.14, 11.1, 10.48], [3.16, 0.02, 12.13], [3.16, 6.17, 12.13], [1.05, 8.99, 12.13], [5.27, 2.84, 12.13], [3.16, 8.61, 12.13], [3.16, 2.46, 12.13], [1.23, 11.08, 12.13], [5.09, 4.93, 12.13], [0.87, 6.91, 12.13], [5.45, 0.76, 12.13], [4.13, 11.08, 13.8], [2.2, 4.93, 13.8], [6.32, 11.86, 13.95], [6.32, 5.71, 13.95], [6.32, 9.32, 13.95], [6.32, 3.18, 13.95], [4.22, 8.99, 13.95], [2.11, 2.84, 13.95], [4.31, 6.91, 14.11], [2.02, 0.76, 14.11], [5.18, 0.76, 15.62], [1.15, 6.91, 15.62], [5.27, 2.84, 15.78], [1.05, 8.99, 15.78], [3.16, 5.71, 15.78], [3.16, 11.86, 15.78], [3.16, 3.18, 15.78], [3.16, 9.32, 15.78], [5.36, 4.93, 15.93], [0.97, 11.08, 15.93], [6.32, 0.02, 17.6], [6.32, 6.17, 17.6], [4.21, 8.99, 17.6], [2.11, 2.84, 17.6], [6.32, 8.61, 17.6], [6.32, 2.46, 17.6], [4.39, 11.08, 17.6], [1.93, 4.93, 17.6], [4.03, 6.91, 17.6], [2.29, 0.76, 17.6], [0.97, 11.08, 19.28], [5.36, 4.93, 19.28], [3.16, 11.86, 19.43], [3.16, 5.71, 19.43], [3.16, 9.32, 19.43], [3.16, 3.18, 19.43], [1.05, 8.99, 19.43], [5.27, 2.84, 19.43], [1.15, 6.91, 19.59], [5.18, 0.76, 19.59], [2.02, 0.76, 21.1], [4.31, 6.91, 21.1], [2.11, 2.84, 21.25], [4.22, 8.99, 21.25], [0.0, 5.71, 21.25], [0.0, 11.86, 21.25], [0.0, 3.18, 21.25], [0.0, 9.32, 21.25], [2.2, 4.93, 21.41], [4.13, 11.08, 21.41], [3.17, 0.01, 23.02], [3.15, 6.18, 23.04], [1.09, 8.98, 23.05], [5.23, 2.84, 23.0], [3.2, 8.59, 23.1], [3.14, 2.44, 23.07], [1.23, 11.08, 23.06], [5.08, 4.95, 23.07], [0.86, 6.9, 23.05], [5.45, 0.76, 23.04], [4.19, 11.11, 24.64], [2.12, 4.94, 24.65], [0.01, 11.82, 24.9], [6.3, 5.73, 24.92], [0.08, 9.25, 24.89], [6.27, 3.15, 24.81], [4.33, 8.96, 24.9], [1.99, 2.79, 24.84], [4.27, 6.84, 25.1], [2.01, 0.69, 25.01], [5.08, 0.76, 26.56], [1.28, 6.92, 26.55], [4.95, 2.77, 26.41], [1.44, 8.95, 26.63], [3.1, 5.53, 26.52], [3.13, 11.8, 26.5], [2.94, 3.24, 26.61], [3.46, 9.51, 26.67], [5.27, 4.78, 26.84], [1.05, 10.97, 26.77], [2.68, 2.85, 44.5], [5.83, 4.9, 44.52], [5.85, 2.85, 41.5], [2.68, 4.89, 41.51], [2.68, 2.84, 38.47], [5.84, 4.89, 38.47], [5.84, 2.84, 35.45], [2.68, 4.89, 35.45], [2.77, 2.83, 32.44], [5.86, 4.9, 32.42], [6.15, 2.88, 29.56], [2.71, 4.98, 29.49], [2.68, 6.95, 44.5], [5.83, 9.0, 44.52], [5.85, 6.95, 41.5], [2.68, 8.99, 41.51], [2.68, 6.94, 38.47], [5.84, 8.99, 38.47], [5.84, 6.94, 35.45], [2.68, 8.99, 35.45], [2.63, 6.97, 32.45], [5.73, 9.0, 32.43], [5.78, 6.83, 29.15], [2.25, 8.91, 29.52], [2.68, 11.05, 44.5], [5.83, 0.8, 44.52], [5.85, 11.05, 41.5], [2.68, 0.8, 41.51], [2.68, 11.04, 38.47], [5.84, 0.79, 38.47], [5.84, 11.04, 35.45], [2.68, 0.79, 35.45], [2.65, 11.01, 32.39], [5.88, 0.81, 32.42], [5.82, 11.12, 29.25], [2.77, 0.74, 29.32]], "relaxed_positions_A": [[6.29, 0.13, 6.94], [0.04, 6.28, 6.94], [4.5, 9.04, 6.85], [1.83, 2.89, 6.85], [0.22, 8.54, 6.69], [6.11, 2.39, 6.69], [4.56, 11.05, 6.68], [1.76, 4.9, 6.68], [4.18, 7.03, 6.83], [2.15, 0.88, 6.83], [0.98, 11.14, 8.38], [5.35, 4.99, 8.38], [3.15, 11.88, 8.45], [3.17, 5.74, 8.45], [3.19, 9.4, 8.53], [3.13, 3.25, 8.53], [1.13, 9.02, 8.49], [5.19, 2.87, 8.49], [1.17, 6.9, 8.73], [5.15, 0.75, 8.73], [2.02, 0.76, 10.17], [4.3, 6.91, 10.17], [2.09, 2.85, 10.34], [4.24, 9.0, 10.34], [6.32, 5.7, 10.37], [6.32, 11.85, 10.37], [6.3, 3.18, 10.29], [0.02, 9.33, 10.29], [2.18, 4.95, 10.48], [4.14, 11.1, 10.48], [3.16, 0.02, 12.13], [3.16, 6.17, 12.13], [1.05, 8.99, 12.13], [5.27, 2.84, 12.13], [3.16, 8.61, 12.13], [3.16, 2.46, 12.13], [1.23, 11.08, 12.13], [5.09, 4.93, 12.13], [0.87, 6.91, 12.13], [5.45, 0.76, 12.13], [4.13, 11.08, 13.8], [2.2, 4.93, 13.8], [6.32, 11.86, 13.95], [6.32, 5.71, 13.95], [6.32, 9.32, 13.95], [6.32, 3.18, 13.95], [4.22, 8.99, 13.95], [2.11, 2.84, 13.95], [4.31, 6.91, 14.11], [2.02, 0.76, 14.11], [5.18, 0.76, 15.62], [1.15, 6.91, 15.62], [5.27, 2.84, 15.78], [1.05, 8.99, 15.78], [3.16, 5.71, 15.78], [3.16, 11.86, 15.78], [3.16, 3.18, 15.78], [3.16, 9.32, 15.78], [5.36, 4.93, 15.93], [0.97, 11.08, 15.93], [6.32, 0.02, 17.6], [6.32, 6.17, 17.6], [4.21, 8.99, 17.6], [2.11, 2.84, 17.6], [6.32, 8.61, 17.6], [6.32, 2.46, 17.6], [4.39, 11.08, 17.6], [1.93, 4.93, 17.6], [4.03, 6.91, 17.6], [2.29, 0.76, 17.6], [0.97, 11.08, 19.28], [5.36, 4.93, 19.28], [3.16, 11.86, 19.43], [3.16, 5.71, 19.43], [3.16, 9.32, 19.43], [3.16, 3.18, 19.43], [1.05, 8.99, 19.43], [5.27, 2.84, 19.43], [1.15, 6.91, 19.59], [5.18, 0.76, 19.59], [2.02, 0.76, 21.1], [4.31, 6.91, 21.1], [2.11, 2.84, 21.25], [4.22, 8.99, 21.25], [0.0, 5.71, 21.25], [0.0, 11.86, 21.25], [0.0, 3.18, 21.25], [0.0, 9.32, 21.25], [2.2, 4.93, 21.41], [4.13, 11.08, 21.41], [3.17, 0.02, 23.05], [3.15, 6.19, 23.07], [1.08, 8.98, 23.08], [5.23, 2.84, 23.03], [3.21, 8.6, 23.12], [3.12, 2.45, 23.09], [1.23, 11.08, 23.09], [5.08, 4.95, 23.1], [0.86, 6.91, 23.08], [5.46, 0.78, 23.07], [4.18, 11.1, 24.69], [2.12, 4.93, 24.7], [0.01, 11.82, 24.96], [6.29, 5.73, 24.97], [0.1, 9.25, 24.93], [6.26, 3.16, 24.84], [4.33, 8.96, 24.93], [1.99, 2.8, 24.87], [4.26, 6.85, 25.14], [2.03, 0.7, 25.06], [5.11, 0.77, 26.62], [1.25, 6.93, 26.6], [4.97, 2.78, 26.47], [1.43, 8.95, 26.7], [3.1, 5.54, 26.61], [3.14, 11.81, 26.59], [2.97, 3.22, 26.63], [3.45, 9.5, 26.7], [5.3, 4.78, 26.92], [1.03, 10.96, 26.86], [2.67, 2.86, 44.53], [5.83, 4.91, 44.54], [5.84, 2.86, 41.53], [2.67, 4.91, 41.54], [2.67, 2.86, 38.49], [5.84, 4.91, 38.49], [5.84, 2.86, 35.47], [2.67, 4.91, 35.47], [2.77, 2.84, 32.5], [5.87, 4.91, 32.47], [6.15, 2.88, 29.63], [2.72, 4.97, 29.56], [2.67, 6.96, 44.53], [5.83, 9.01, 44.54], [5.84, 6.96, 41.53], [2.67, 9.01, 41.54], [2.67, 6.96, 38.49], [5.84, 9.01, 38.49], [5.84, 6.96, 35.47], [2.67, 9.01, 35.47], [2.64, 6.98, 32.5], [5.73, 9.0, 32.44], [5.79, 6.82, 29.22], [2.27, 8.91, 29.57], [2.67, 11.06, 44.53], [5.83, 0.81, 44.54], [5.84, 11.06, 41.53], [2.67, 0.81, 41.54], [2.67, 11.06, 38.49], [5.84, 0.81, 38.49], [5.84, 11.06, 35.47], [2.67, 0.81, 35.47], [2.65, 11.02, 32.44], [5.88, 0.81, 32.47], [5.84, 11.14, 29.33], [2.78, 0.75, 29.4]], "largest_force_eV_per_A": 0.055}, "run_times": ["structure search with the learned potential PET-MAD and D3 (156 atoms): 538 s on 16 vCPUs (AMD EPYC).", "r²SCAN+rVV10 potentials and edges of a bulk crystal in our DFT code (30 atoms): 11 s on 16 vCPUs (AMD EPYC).", "HSE06 band edges of a bulk crystal in our DFT code (30 atoms): 59 s on 60 vCPUs (AMD EPYC).", "r²SCAN+rVV10 potentials and edges of a bulk crystal in our DFT code (2 atoms): 4 s on 16 vCPUs (Intel Xeon).", "HSE06 band edges of a bulk crystal in our DFT code (2 atoms): 6 s on 16 vCPUs (AMD EPYC).", "r²SCAN+rVV10 relaxation of a slab in our DFT code, 6 runs (120 to 156 atoms): 910 to 4,394 s each on 16 vCPUs (Intel Xeon).", "r²SCAN+rVV10 single point of a slab in our DFT code, 6 runs (120 to 156 atoms): 310 to 1,037 s each on 16 vCPUs (Intel Xeon).", "r²SCAN+rVV10 relaxation of a slab in our DFT code (36 atoms): 25 s on 16 vCPUs (Intel Xeon).", "r²SCAN+rVV10 single point of a slab in our DFT code (36 atoms): 21 s on 16 vCPUs (Intel Xeon)."]}